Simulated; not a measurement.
{"property": "wetting of a surface by a metal: the energies of its first pseudomorphic layers", "metal": "Mg", "substrate": "V(100)", "series": ["Whole layers on V(100), by the metal", "Whole layers of Mg, by the substrate"], "slab": "The slab was cut from the bulk crystal, and its lowest 2 atoms are held. Its cell has 10 atoms.", "method": "Plane-wave PAW DFT, with a dipole correction, a 16×16 k-mesh shifted off Γ and 0.15 eV of Gaussian smearing, from which the energies are extrapolated to none. r²SCAN+rVV10 (cutoff 450 eV) chose the structures. PBEsol (420 eV), rev-vdW-DF2 (420 eV) and RPBE (420 eV) relaxed those again wherever they give a value, with no wider search. Each of these has its own lattice constant. In the DFT code each final energy had a search for lower electronic states with collinear spins, which doesn't try every magnetic order. There is no spin–orbit, zero-point or thermal term, and no vibrations were calculated. The free atom is in each method's lowest state, which needn't be the real atom's.", "search": "Each layer has one atom in the face's smallest cell. It was relaxed from each deep hollow of the best stack so far. Each method then relaxed the best again from a shifted start with no symmetry, while the other places may be saddles. The buried layer began as the first, with its atom and the substrate's top one swapped. The face's smallest cell allows nothing with a longer period, such as a slightly denser or looser layer, a dislocation, a ripple, or an alloy or antiferromagnetic order within a layer, any of which could lie lower. The clean face is unreconstructed too, which favours wetting where the real one reconstructs.", "definitions": "A layer's energy is the best stack's with it less the best without it, for each atom, over the unstrained bulk metal. If the first is negative, a whole layer is lower than large islands on this bare surface, so the metal wets it in equilibrium. If it's positive, this pseudomorphic layer alone doesn't wet.", "known_errors": "This method missed our own mark against measurements. In r²SCAN+rVV10 the first layer's sign gave the observed growth in 29 of 35 pairs, and wrongly said 'wets' in 1 and 'does not wet' in 5, while guessing that metals alone are wetted gets 29. Most of the latter misses are cobalt's. Real growth needn't be in equilibrium, and no nitride or carbide was among those pairs. On twelve of their own faces, metals' layers, which should be zero, were within 0.04 eV of it (about 1% of their cohesive energies). The smallest cell can hold a layer that isn't stable. Growing a stack layer by layer can miss a lower one. ", "doubts": ["Some of these results are doubtful; see the notes after them."], "layers'_energies_over_the_bulk_metal_eV": {"layer 1": {"r²SCAN+rVV10": -0.57, "PBEsol": -0.53, "rev-vdW-DF2": -0.53, "RPBE": -0.44}, "layer 2": {"r²SCAN+rVV10": 0.08, "PBEsol": 0.09, "rev-vdW-DF2": 0.08, "RPBE": 0.09}, "layer 3": {"r²SCAN+rVV10": 0.06, "PBEsol": 0.05, "rev-vdW-DF2": 0.05, "RPBE": 0.05}}, "agreement_on_the_sign": {"layer 1": "all 4 methods agree", "layer 2": "all 4 methods agree", "layer 3": "all 4 methods agree"}, "first_layer's_change_of_the_surface_energy_J_per_m2": {"r²SCAN+rVV10": -1.04, "PBEsol": -0.96, "rev-vdW-DF2": -0.95, "RPBE": -0.77}, "first_layer's_binding_against_free_atoms_eV": {"r²SCAN+rVV10": 2.39, "PBEsol": 2.24, "rev-vdW-DF2": 1.9, "RPBE": 1.77}, "first_layer_buried_under_the_substrate's_top_layer_over_lying_on_it_eV": {"r²SCAN+rVV10": 1.48, "PBEsol": 2.06, "rev-vdW-DF2": 1.94, "RPBE": 1.63}, "free_atom's_unpaired_electrons": {"r²SCAN+rVV10": 0.0, "PBEsol": 0.0, "rev-vdW-DF2": 0.0, "RPBE": 0.0}, "bulk_metal_cohesive_energy_eV": {"r²SCAN+rVV10": 1.82, "PBEsol": 1.72, "rev-vdW-DF2": 1.37, "RPBE": 1.33}, "in_r²SCAN+rVV10": {"surface_cell_ang": [[2.975, 0.0], [0.0, 2.975]], "bulk_metal": "hcp, with a = 3.177 Å and c = 5.141 Å", "principal_strains_of_the_layers_percent": {"against fcc (100) at the same volume per atom": [-6.1, -6.1]}, "clean_slab": {"work_function_eV": 3.85}, "with 1 layer": {"neighbours_beneath_from_the_first_layer_up": ["4 V at 2.89 Å, and straight above V at a depth of 3.38 Å"], "bader_charges_from_the_first_layer_up_e": [1.13], "Hirshfeld_moments_from_the_first_layer_up_muB": [0.05], "work_function_eV": 3.33, "atoms_ang": ["V 0.000 0.000 2.000", "V 1.488 1.488 3.488", "V -0.002 0.000 4.961", "V 1.483 1.488 6.473", "V -0.008 0.000 7.954", "V 1.478 1.488 9.438", "V -0.009 0.000 10.914", "V 1.482 1.488 12.439", "V 0.001 0.000 13.911", "V 1.501 1.488 15.315", "Mg 2.989 2.975 17.292"]}, "with 2 layers": {"neighbours_beneath_from_the_first_layer_up": ["4 V at 2.92 Å and 1 V at 3.39 Å, and straight above V at a depth of 3.39 Å", "4 Mg at 3.14 Å, and straight above V at a depth of 4.36 Å"], "Hirshfeld_moments_from_the_first_layer_up_muB": [0.07, 0.0], "work_function_eV": 3.67, "atoms_ang": ["V 0.000 0.000 2.000", "V 1.488 1.488 3.488", "V 0.000 0.000 4.960", "V 1.487 1.488 6.473", "V 0.000 0.000 7.955", "V 1.488 1.488 9.440", "V 0.004 0.000 10.915", "V 1.495 1.488 12.446", "V 0.011 0.000 13.931", "V 1.504 1.488 15.300", "Mg 2.990 2.975 17.325", "Mg 4.477 4.463 19.656"]}, "with 3 layers": {"neighbours_beneath_from_the_first_layer_up": ["4 V at 2.94 Å and 1 V at 3.40 Å, and straight above V at a depth of 3.40 Å", "4 Mg at 3.17 Å, and straight above V at a depth of 4.43 Å", "4 Mg at 3.18 Å, and straight above Mg at a depth of 4.76 Å"], "Hirshfeld_moments_from_the_first_layer_up_muB": [0.07, 0.0, 0.0], "work_function_eV": 3.85, "atoms_ang": ["V 0.000 0.000 2.000", "V 1.488 1.488 3.488", "V -0.001 0.000 4.961", "V 1.484 1.488 6.472", "V -0.006 0.000 7.953", "V 1.480 1.488 9.439", "V -0.008 0.000 10.914", "V 1.480 1.488 12.443", "V -0.006 0.000 13.931", "V 1.484 1.488 15.284", "Mg 2.971 2.975 17.335", "Mg 4.459 4.463 19.711", "Mg 5.947 5.950 22.096"]}, "with the buried layer": {"top_atoms_ang": ["V 1.494 1.488 12.429", "V 0.010 0.000 13.786", "Mg 1.498 1.488 15.824", "V 2.985 2.975 17.878"]}}, "notes_on_the_results": {"doubts": ["The clean slab is magnetic in r²SCAN+rVV10 and RPBE, which may be an artefact, and the energies there include whatever of that magnetism the metal quenches."]}, "run_times": ["r²SCAN+rVV10 relaxation of a bulk metal in the DFT code, 2 runs (1 to 2 atoms): 10 to 15 s each on 8 vCPUs (AMD EPYC).", "r²SCAN+rVV10 relaxation of a clean slab (10 atoms): 377 s on 16 vCPUs (AMD EPYC).", "r²SCAN+rVV10 relaxation of whole layers, with the search for lower states, in the DFT code, 4 runs (11 to 13 atoms): 384 to 531 s each on 8 vCPUs (AMD EPYC).", "r²SCAN+rVV10 relaxation of whole layers from a shifted start, with no symmetry, in the DFT code, 8 runs (11 to 13 atoms): 112 to 370 s each on 8 vCPUs (AMD EPYC, Intel Xeon).", "PBEsol relaxation of a bulk metal in the DFT code, 2 runs (1 to 2 atoms): 7 to 11 s each on 8 vCPUs (AMD EPYC).", "PBEsol relaxation of a clean slab (10 atoms): 21 s on 16 vCPUs (AMD EPYC).", "PBEsol relaxation of whole layers, with the search for lower states, in the DFT code, 4 runs (11 to 13 atoms): 244 to 292 s each on 8 vCPUs (AMD EPYC).", "PBEsol relaxation of whole layers from a shifted start, with no symmetry, in the DFT code, 4 runs (11 to 13 atoms): 68 to 139 s each on 8 vCPUs (AMD EPYC).", "rev-vdW-DF2 relaxation of a bulk metal in the DFT code, 2 runs (1 to 2 atoms): 11 to 13 s each on 8 vCPUs (AMD EPYC).", "rev-vdW-DF2 relaxation of a clean slab (10 atoms): 24 s on 16 vCPUs (AMD EPYC).", "rev-vdW-DF2 relaxation of whole layers, with the search for lower states, in the DFT code, 4 runs (11 to 13 atoms): 159 to 229 s each on 8 vCPUs (AMD EPYC).", "rev-vdW-DF2 relaxation of whole layers from a shifted start, with no symmetry, in the DFT code, 4 runs (11 to 13 atoms): 56 to 235 s each on 8 vCPUs (AMD EPYC).", "RPBE relaxation of a bulk metal in the DFT code, 2 runs (1 to 2 atoms): 7 to 10 s each on 8 vCPUs (AMD EPYC).", "RPBE relaxation of a clean slab (10 atoms): 34 s on 16 vCPUs (AMD EPYC).", "RPBE relaxation of whole layers, with the search for lower states, in the DFT code, 4 runs (11 to 13 atoms): 222 to 407 s each on 8 vCPUs (AMD EPYC).", "RPBE relaxation of whole layers from a shifted start, with no symmetry, in the DFT code, 4 runs (11 to 13 atoms): 126 to 216 s each on 8 vCPUs (AMD EPYC).", "r²SCAN+rVV10 single point of a clean slab, with the search for lower states, in the DFT code (10 atoms): 123 s on 16 vCPUs (AMD EPYC).", "r²SCAN+rVV10 states of a free atom in the DFT code (1 atoms): 36 s on 8 vCPUs (AMD EPYC).", "PBEsol single point of a clean slab, with the search for lower states, in the DFT code (10 atoms): 49 s on 16 vCPUs (AMD EPYC).", "PBEsol states of a free atom in the DFT code (1 atoms): 6 s on 8 vCPUs (AMD EPYC).", "rev-vdW-DF2 single point of a clean slab, with the search for lower states, in the DFT code (10 atoms): 58 s on 16 vCPUs (AMD EPYC).", "rev-vdW-DF2 states of a free atom in the DFT code (1 atoms): 15 s on 8 vCPUs (AMD EPYC).", "RPBE single point of a clean slab, with the search for lower states, in the DFT code (10 atoms): 94 s on 16 vCPUs (AMD EPYC).", "RPBE states of a free atom in the DFT code (1 atoms): 7 s on 8 vCPUs (AMD EPYC)."]}